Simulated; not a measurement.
{"formula": "Ba6Nb2O11", "space_group": "P1", "property": "surface energy and band edges", "of": {"face": "(0 0 1)", "terminations": ["Ba, with 3 O at 1.63 Å, Ba at 1.91 Å, Nb at 2.80 Å, Ba at 3.70 Å, 3 O at 3.96 Å, Ba at 5.60 Å, BaO at 6.27 Å, O at 7.20 Å, NbO at 7.83 Å, O at 8.45 Å, BaO at 9.40 Å, Ba at 10.06 Å and 3 O at 11.70 Å beneath it as cut", "BaO, with O at 0.93 Å, NbO at 1.56 Å, O at 2.19 Å, BaO at 3.12 Å, Ba at 3.80 Å and 2 O at 5.40 Å beneath it as cut"]}, "method": {"name": "r²SCAN on a slab", "program": "dft"}, "notes": ["The cut breaks 21.0 Ba–O (2.61 to 2.85 Å) bonds per nm², for the two new faces together.", "The slab's two sides differ, so its energy and stress are their means, and any pair of numbers is in the order of the terminations.", "The slab is bare and stoichiometric. A learned potential (PET-OMat) chose its cut.", "The remaining notes are on the crystal's structure and ground state.", "In a wide-gap oxide of Ti, V, Nb, Ta, Mo or W, the gap in r²SCAN is typically 0 to 15% below the measured edge of absorption, by our tests."], "caution": "Some of these results are doubtful; see the notes after them.", "values": {"mean_surface_energy_J_per_m2": null, "ionisation_energy_eV": null, "electron_affinity_eV": null}, "structure": {"cell": {"a": 6.188, "b": 6.196, "c": 20.402, "alpha": 91.09, "beta": 97.44, "gamma": 119.54}, "sites": [["Ba", "1a", 0, 0, 0], ["Ba", "1a", 0.0391, 0.4949, 0.6838], ["Ba", "1a", 0.1097, 0.0774, 0.1837], ["Ba", "1a", 0.1797, 0.0384, 0.3732], ["Ba", "1a", 0.2681, 0.6294, 0.8735], ["Ba", "1a", 0.3885, 0.1807, 0.7159], ["Ba", "1a", 0.4752, 0.7615, 0.2161], ["Ba", "1a", 0.5282, 0.7223, 0.4058], ["Ba", "1a", 0.6174, 0.2939, 0.9053], ["Ba", "1a", 0.659, 0.8078, 0.5894], ["Ba", "1a", 0.7249, 0.3666, 0.0888], ["Ba", "1a", 0.9385, 0.4379, 0.5006], ["Nb", "1a", 0.2952, 0.1173, 0.5447], ["Nb", "1a", 0.3641, 0.6821, 0.0447], ["Nb", "1a", 0.7561, 0.3992, 0.2947], ["Nb", "1a", 0.8281, 0.8347, 0.7946], ["O", "1a", 0.0058, 0.5313, 0.3712], ["O", "1a", 0.0275, 0.4567, 0.9885], ["O", "1a", 0.1259, 0.8378, 0.6024], ["O", "1a", 0.1973, 0.9927, 0.8256], ["O", "1a", 0.1991, 0.7991, 0.1048], ["O", "1a", 0.2346, 0.3456, 0.6014], ["O", "1a", 0.3136, 0.4092, 0.1038], ["O", "1a", 0.3648, 0.8955, 0.4895], ["O", "1a", 0.4165, 0.9578, 0.9868], ["O", "1a", 0.4411, 0.4004, 0.2946], ["O", "1a", 0.4591, 0.6219, 0.7634], ["O", "1a", 0.4641, 0.387, 0.4854], ["O", "1a", 0.5226, 0.5571, 0.985], ["O", "1a", 0.5734, 0.0609, 0.3259], ["O", "1a", 0.6245, 0.2343, 0.6042], ["O", "1a", 0.7032, 0.9018, 0.0988], ["O", "1a", 0.7678, 0.9583, 0.8715], ["O", "1a", 0.8066, 0.2653, 0.2181], ["O", "1a", 0.8288, 0.5202, 0.7948], ["O", "1a", 0.8851, 0.738, 0.2636], ["O", "1a", 0.8872, 0.01, 0.7181], ["O", "1a", 0.9589, -0.0014, 0.4858]], "relaxed_in": "r²SCAN", "starting_structure": "a guess, made by putting other elements into another crystal's structure, and relaxing or resizing it with learned potentials", "slab": {"atoms": 76, "thickness_A": 40.3, "surface_cell": {"a": 6.19, "b": 6.2, "gamma": 119.5}}}, "ground_state": {"method": "r²SCAN", "program": "dft", "energy_above_hull_meV_per_atom": 0, "magnetic_order": "none"}, "notes_on_the_results": {"notes": ["Those differ slightly, which adds to the error of any difference between the runs, and can by itself fail a check.", "As cut, the slab has an electric field inside, from a polar cut or from charge that passes between its sides, and it wasn't relaxed. Another termination of this face needn't have one. Such a field tilts a slab's levels, and makes its energy depend on its thickness. So its figures are unreliable, and none is given as a value."], "on_the_method": {"known_error": "None applies, since it gives no value."}}, "run_times": {"this_property": ["The learned potential PET-OMat, first guess at the structure, which DFT may not use (38 atoms): 11 s on 4 vCPUs (AMD EPYC).", "The learned potential PET-OMat, screening and relaxations of candidate slabs, 7 runs: from 1.9 min (at most 128 atoms, 1 face) to 11 min (at most 128 atoms, 15 faces) on 16 vCPUs (AMD EPYC), summing to 35 min.", "r²SCAN single point, 26 runs: from 15 s (38 atoms, 16 k-points) to 8.8 min (114 atoms, 27 k-points, cell with vacuum) on 16 vCPUs (AMD EPYC), summing to 88 min.", "r²SCAN single point, 6 runs (cell with vacuum): from 11 min (190 atoms, 27 k-points) to 15 min (228 atoms, 18 k-points) on 32 vCPUs (AMD EPYC), summing to 75 min.", "r²SCAN single point, 4 runs (76 atoms, cell with vacuum): from 6.6 min (16 k-points) to 36 min (81 k-points) on 16 vCPUs (AMD EPYC), summing to 82 min.", "r²SCAN single point with band energies (38 atoms, 16 k-points, bands at 1 k-point): 15 s on 16 vCPUs (AMD EPYC).", "r²SCAN single point with band energies (38 atoms, 9 k-points, bands at 1 k-point): 29 s on 4 vCPUs (AMD EPYC).", "HSE06 single point with band energies (38 atoms, 9 k-points, bands at 5 k-points): 70 s on 16 vCPUs (AMD EPYC).", "Together these used 95 vCPU-hours.", "These runs were for 12 cuts of its faces together."]}}